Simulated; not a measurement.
{"formula": "Al2GeO5", "space_group": "P-1", "property": "orbital make-up of the electronic states", "method": {"name": "r²SCAN, with Löwdin's projections of the states", "program": "our DFT code", "known_error": "In our tests on 61 crystals, our DFT code and VASP agreed within 0.05 eV on a centre and 1 point on a share nine times in ten, but another choice of orbitals often changes a share by 10 to 60% of itself, and typically moves a centre by 0.1 eV, or by 0.3 for an early metal's d and 0.7 for a metal's p."}, "notes": ["Our DFT code projects the states on free atoms' orbitals, made orthogonal by Löwdin's method, and our own script averages over energy, so counts and shares are approximate.", "A shell's centre is the mean energy of the middle 80% of its filled states, over all its element's atoms, and its marks are the means around their 10% and 90% points. Its count includes its share of the bonds, so a formally empty shell has one too.", "What a shell has below the lowest energy that is counted, as in the 2s bands of N, O and F, is left out, so its count can be short.", "Energies are from the valence-band top, and states are counted down to −12 eV, or −17 for Ge 4s. A shell may have gaps between its marks, so its centre is a mean and needn't be a level. Weight in a distant band can pull a mark far out, and the centre too.", "The shares of the highest filled and the lowest empty state are means over any states that are degenerate with them. Those within 0.3 eV can differ, since a flatter band nearby can outweigh that state.", "The remaining notes are on the crystal's structure and ground state.", "The gap in r²SCAN is typically 20 to 30% too narrow, by our tests."], "caution": "Some of these results are doubtful; see the notes after them.", "values": {"filled_shells": {"Al 3p": {"electrons_per_atom": 0.7, "centre_eV": -3.86, "lower_mark_eV": -6.1, "upper_mark_eV": -1.8}, "Ge 4s": {"electrons_per_atom": 0.6, "centre_eV": -7.66, "lower_mark_eV": -8.2, "upper_mark_eV": -5.1}, "Ge 4p": {"electrons_per_atom": 1.0, "centre_eV": -4.51, "lower_mark_eV": -6.0, "upper_mark_eV": -2.2}, "O 2p": {"electrons_per_atom": 5.1, "centre_eV": -2.69, "lower_mark_eV": -6.0, "upper_mark_eV": -0.6}}, "shares_within_0.3_eV_of_the_valence_band_top_percent": {"O 2p": 98, "the rest": 2}, "shares_within_0.3_eV_of_the_conduction_band_bottom_percent": {"Ge 4s": 30, "O 2p": 14, "Al 3p": 4, "Ge 4p": 1, "the rest": 51}, "shares_of_the_highest_filled_state_percent": {"O 2p": 99, "the rest": 1}, "shares_of_the_lowest_empty_state_percent": {"Ge 4s": 31, "O 2p": 11, "Al 3p": 1, "the rest": 56}}, "structure": {"cell": {"a": 5.641, "b": 7.262, "c": 8.03, "alpha": 73.91, "beta": 89.86, "gamma": 78.86}, "sites": [["Al", "2i", 0.0446, 0.3177, 0.2971], ["Al", "2i", 0.1409, 0.9025, 0.3898], ["Al", "2i", 0.3392, 0.1078, 0.0885], ["Al", "2i", 0.4484, 0.7083, 0.6974], ["Ge", "2i", 0.2059, 0.7015, 0.066], ["Ge", "2i", 0.309, 0.2944, 0.6679], ["O", "2i", 0.048, 0.2918, 0.0597], ["O", "2i", 0.0583, 0.2833, 0.5475], ["O", "2i", 0.1367, 0.8826, 0.631], ["O", "2i", 0.1639, 0.8989, 0.159], ["O", "2i", 0.2519, 0.5117, 0.7326], ["O", "2i", 0.258, 0.4882, 0.2438], ["O", "2i", 0.3215, 0.1185, 0.3183], ["O", "2i", 0.3732, 0.1029, 0.8625], ["O", "2i", 0.4425, 0.7256, 0.4607], ["O", "2i", 0.4465, 0.7171, 0.9284]], "relaxed_in": "r²SCAN", "starting_structure": "a guess, made by putting other elements into another crystal's structure, and relaxing or resizing it with learned potentials"}, "ground_state": {"method": "r²SCAN", "program": "our DFT code", "energy_above_hull_meV_per_atom": 0, "magnetic_order": "none"}, "notes_on_the_results": {"notes": ["The rest of the states lies in shells that aren't named, such as most elements' outer s, or in no orbital, as between the atoms. At the conduction-band bottom it is so large that the named shells are a poor description."]}, "run_times": {"this_property": ["Our DFT code, r²SCAN single point with density of states (32 atoms, 80 k-points, 640-point k-mesh for the density of states): 61 s on 16 vCPUs (AMD EPYC)."]}}